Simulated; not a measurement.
{"title": "An anion takes a neighbour's proton and leaves (the surface: bare InAs(110); the earlier steps: 3 × HF; the atom: AsH₂)", "sort": "an anion takes a neighbour's proton and leaves", "series": [{"series": "An anion takes a neighbour's proton and leaves (the earlier steps: 3 × HF)", "what_changes": "the surface and its site", "here": "bare InAs(110); AsH₂"}], "method": "The structures were to be converged with r²SCAN+rVV10 on a slab, in the DFT code, after any search for them with a learned potential.", "no_result": "The step wasn't searched, since no AsH₂ of the relaxed surface has AsH within 4.8 Å. That is a limit of the search, and doesn't show that the step can't happen.", "run_times": ["search for the lowest product with the learned potential PET-MAD and D3(BJ), 3 runs (62 to 66 atoms): 105 to 170 s each on 16 vCPUs (AMD EPYC, Intel Xeon).", "r²SCAN+rVV10 relaxation, with the learned potential PET-MAD choosing the steps, 10 runs (60 to 66 atoms): 69 to 299 s each on 16 vCPUs (AMD EPYC, Intel Xeon).", "r²SCAN+rVV10 single point, with a search for lower electronic states, 10 runs (60 to 66 atoms): 129 to 385 s each on 16 vCPUs (AMD EPYC, Intel Xeon, Intel Xeon 6975P-C).", "r²SCAN+rVV10 relaxation of a molecule in the DFT code, with the learned potential PET-MAD choosing the steps (2 atoms): 11 s on 8 vCPUs (AMD EPYC).", "r²SCAN+rVV10 single point of a molecule in the DFT code, with a search for lower electronic states (2 atoms): 17 s on 8 vCPUs (AMD EPYC).", "relaxations with the learned potential PET-MAD and D3(BJ), 2 runs (66 atoms): 56 to 192 s each on 8 vCPUs (Intel Xeon)."]}